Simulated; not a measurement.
{"material": "Pnma Ni₂Ge(101) on R3m InGaZnO₄(11-20)", "family": "metals on semiconductors and insulators", "design": {"substrate": "InGaZnO4", "film": "Ni2Ge", "fit": 1}, "method": "One abrupt interface between two stoichiometric slabs in vacuum, at 0 K, with the film strained to the substrate. Indices are on the axes of each space group's standard setting. Each crystal was relaxed beforehand in r²SCAN+rVV10 in VASP. The learned potential PET-MAD ranked its faces and endings, and with D3 chose the arrangement, and but for magnetic metals and some other magnets set the film's thinning and inner displacements and each slab's far face, which DFT holds as they are. r²SCAN+rVV10 in our DFT code (PAW, 480 eV, dipole correction) relaxed up to 6 Å on each side of the interface, and the same atoms of each slab alone, for up to three pairs of endings. The values are those of the pair with the highest work of separation less the cost of its two cuts, which is the potential's less what the bare slabs gain in DFT. Band edges are those of the unstrained bulk crystals in HSE06, plus any spin–orbit shift from r²SCAN in VASP, lined up by the atoms' potentials in each slab's middle, and followed to the interface along any field there.", "check_against_measurements": {"summary": "The barriers were compared with published measurements on 249 pairs, whatever face was measured and with a pair's two barriers related by its measured gap, and were 0.45 eV off for electrons and 0.53 for holes (root mean square), with the largest misses on wide gaps. Their differences between two substrates under one metal beat predicting none, though for electrons only narrowly without the gaps of over 5 eV, but those between two metals on one substrate didn't: they were 0.44 eV off against 0.38, though 70% of those measured at 0.2 eV or more had the right sign. The works were compared with those of 62 pairs, mostly from liquid drops on ceramics or glass and then raised by 28% (the median by which the solid metals' calculated surface energies exceed their liquids' measured surface tensions), and were 0.76 J/m² too high on average, most of all on nitrides, SiC and diamond, and their differences were worse than predicting none (1.04 against 0.54 J/m²). The dipole is unchecked. Where two metals' barriers were calculated to differ by 0.65 eV or more, the measured difference was typically a third of that, so a ranking of metals is the calculation's, and may not hold in real contacts. The 25 electron barriers that were calculated at 0.6 eV or less, with 1.5 eV or more for holes, were 0.5 eV too low on average. About a fifth of the library was added after this comparison: most of its magnets, ordered alloys and semimetals, every crystal of over 24 atoms, and those with Pr, Nd or a noble gas. Eleven electron barriers with those metals, seven of them Cr's, were then 0.77 eV off, or 0.43 without Cr on BN, which was 2.2 eV too low. Three more were stopped unfinished.", "properties": {"electron barrier": {"bar": "missed, with an error in a change of substrate of 0.63 eV, against a bar of 0.40 and 1.31 for predicting no change", "least_change_taken_as_resolved": "0.65 eV"}, "hole barrier": {"bar": "missed, with an error in a change of substrate of 0.80 eV, against a bar of 0.40 and 1.71 for predicting no change", "least_change_taken_as_resolved": "0.8 eV"}}, "failed": {"a barrier's change between two metals on one substrate": "an error of 0.44 eV, against a bar of 0.40 and 0.38 for predicting no change", "work of separation": "an error in a change of 1.04 J/m², against a bar of 0.45 and 0.54 for predicting no change"}}, "known_limit": "Against measurements of liquid metals on crystals with a gap, this method's works of separation did worse than predicting no change. They are those of ideal, clean faces, and can be many times the measured ones, above all on diamond, SiC and nitrides. Our DFT code often warns that a k-mesh, which is shifted off Γ, lacks the crystal's symmetry. For 107 bulk crystals with that warning, the HSE06 gaps were within 0.1 eV of VASP's. Its effect on the slabs is untested.", "warnings": ["InGaZnO₄ is a small ordered cell, which stands for a crystal whose mixed atoms are usually disordered. Its gap and band edges may differ from a random one's by a few tenths of an eV.", "Nothing tests how far the two crystals would react in time, or whether this interface could be grown. Other faces, endings or oxygen contents can give very different values."], "caution": "Some of these results are doubtful; see the notes after them.", "substrate": {"formula": "InGaZnO4", "space_group": "R3m", "lattice_lengths_A": [3.31, 3.31, 25.721], "face": "(11-20)", "cells_in_the_ending": 1, "outer_planes_before_relaxing": "InGaZnO₄, InGaZnO₄ at 1.7 Å", "on_the_relaxed_bare_face": "each element's outermost atom lies at a depth of 0.0 Å for O, 0.3 Å for In, 0.3 Å for Ga and 0.4 Å for Zn", "hse06_gap_eV": 2.99, "r2scan_rvv10_gap_without_spin_orbit_coupling_eV": 1.71, "spin_orbit_coupling_included": true, "bare_ionisation_energy_eV": 7.15, "bare_electron_affinity_eV": 4.16}, "film": {"formula": "Ni2Ge", "space_group": "Pnma", "lattice_lengths_A": [5.055, 3.787, 7.165], "face": "(101)", "cells_in_the_ending": 1, "outer_planes_before_relaxing": "NiGe, Ni₂ at 0.5 Å, NiGe at 1.1 Å, NiGe at 2.1 Å", "on_the_relaxed_bare_face": "each element's outermost atom lies at a depth of 0.0 Å for Ge and 0.0 Å for Ni", "note": "The lattice lengths are the unstrained crystal's, and the bare levels the strained film's.", "bare_work_function_eV": 4.86}, "fit": "3 cells of Ni₂Ge(101) on 2 of InGaZnO₄(11-20), with [1-1-1] along [2-201], in 98.3 Å² and 262 atoms; the film is strained by +0.9% and −2.2% in the plane and +1.0% along its normal", "values": {"electron_barrier_eV": 0.17, "hole_barrier_eV": 2.82, "work_of_separation_J_per_m2": 1.5, "shortest_distance_across_A": 1.92, "interface_dipole_eV": 0.53}, "standard_errors": {"work_of_separation_J_per_m2": 0.09, "electron_barrier_eV": 0.21, "hole_barrier_eV": 0.21, "interface_dipole_eV": 0.2, "shortest_distance_across_A": 0.04}, "definitions": {"electron_barrier_eV": "The substrate's conduction edge less the Fermi level.", "hole_barrier_eV": "The Fermi level less the substrate's valence edge.", "work_of_separation_J_per_m2": "The energy to part the interface into two relaxed slabs, with the film still strained.", "shortest_distance_across_A": "The shortest distance between an atom of the substrate and one of the film.", "interface_dipole_eV": "How far joining raises the film's levels against the substrate's, from where a common vacuum level puts them.", "standard_errors": "Rough allowances for tied endings, a field in a slab, charge in r²SCAN's bands or a semimetal's gap on the k-mesh. They aren't statistical, and leave out the method's own error."}, "search": ["the learned potential PET-MAD, with D3's dispersion, relaxed 32 placings of 2 pairs of endings, and has a work of separation of 1.58 J/m² for this one", "InGaZnO₄ ends, before relaxing and in one cell of its face, in InGaZnO₄, InGaZnO₄ at 1.7 Å", "Ni₂Ge ends, before relaxing and in one cell of its face, in NiGe, Ni₂ at 0.5 Å, NiGe at 1.1 Å, NiGe at 2.1 Å"], "other_endings": ["in the same DFT with Ni₂Ge ending in NiGe, Ni₂Ge at 0.8 Å, Ni at 1.2 Å, NiGe at 2.3 Å, which ranks 0.05 J/m² behind: electron barrier 0.27 eV, hole barrier 2.72 eV, dipole +0.50 eV and work of separation 1.32 J/m², with a bare work function of 4.93 eV for Ni₂Ge and Ge–O nearest across (its joined cell's furthest atom, of In, moved 0.65 Å; less sure, for charge in r²SCAN's own bands)", "another pair of endings ties with the first, in this ranking or in the potential's alone, so its values could have come first"], "bonding": "shortest distance across 1.92 Å (Ge–O, the film's atom first); contacts within 1.17 times their covalent radii and 0.7 Å of both atoms' shortest: Ge–O 2.0 per nm² at 1.92–1.95 Å, Ni–O 6.1 per nm² at 1.93–2.14 Å, Ni–Ga 2.0 per nm² at 2.35–2.56 Å, Ni–In 5.1 per nm² at 2.51–3.05 Å, Ni–Zn 1.0 per nm² at 2.59 Å, Ge–Zn 2.0 per nm² at 2.63–2.78 Å", "structure": {"cell_A": [[-3.822, 8.574, 0.0], [-11.466, 0.0, 0.0], [0.0, 0.0, 43.2]], "symbols": "Zn In Ga O O O O Zn In Ga O O O O Zn In Ga O O O O Zn In Ga O O O O Zn In Ga O O O O Zn In Ga O O O O Zn In Ga O O O O Zn In Ga O O O O Zn In Ga O O O O Zn In Ga O O O O Zn In Ga O O O O Zn In Ga O O O O Zn In Ga O O O O Zn In Ga O O O O Zn In Ga O O O O Zn In Ga O O O O Zn In Ga O O O O Zn In Ga O O O O Zn In Ga O O O O Zn In Ga O O O O Zn In Ga O O O O Zn In Ga O O O O Ni Ge Ni Ni Ni Ge Ge Ni Ni Ni Ge Ni Ni Ge Ni Ni Ni Ge Ge Ni Ni Ni Ge Ni Ni Ge Ni Ni Ni Ge Ge Ni Ni Ni Ge Ni Ni Ge Ni Ni Ni Ge Ge Ni Ni Ni Ge Ni Ni Ge Ni Ni Ni Ge Ge Ni Ni Ni Ge Ni Ni Ge Ni Ni Ni Ge Ge Ni Ni Ni Ge Ni Ni Ge Ni Ni Ni Ge Ge Ni Ni Ni Ge Ni Ni Ge Ni Ni Ni Ge Ge Ni Ni Ni Ge Ni Ni Ge Ni Ni Ni Ge Ge Ni Ni Ni Ge Ni", "substrate_atoms": 154, "positions_from_the_learned_potential_A": [[-11.1, 0.28, 7.18], [-3.8, 3.44, 7.07], [-13.57, 6.02, 7.08], [-3.95, 5.73, 6.95], [-13.36, 7.83, 6.84], [-13.31, 4.18, 6.81], [-11.15, 2.14, 6.92], [-6.64, 8.57, 8.46], [-12.4, 3.05, 8.48], [-10.54, 6.09, 8.56], [-12.43, 6.1, 8.62], [-10.44, 8.07, 8.45], [-4.85, 4.14, 8.79], [-2.82, 2.0, 8.48], [-15.27, 8.55, 10.23], [-3.82, 2.96, 10.24], [-13.38, 6.05, 10.24], [-3.82, 6.18, 10.22], [-13.33, 8.07, 10.17], [-1.95, 4.1, 10.2], [-11.49, 1.94, 10.21], [-2.87, 0.01, 11.87], [-12.42, 3.03, 11.87], [-10.51, 6.06, 11.87], [-12.42, 6.07, 11.87], [-10.51, 8.02, 11.87], [-4.78, 4.11, 11.87], [-2.87, 1.97, 11.87], [-11.47, 0.01, 13.52], [-3.82, 3.03, 13.52], [-13.38, 6.06, 13.52], [-3.82, 6.07, 13.52], [-13.38, 8.02, 13.52], [-1.91, 4.11, 13.52], [-11.47, 1.97, 13.52], [-2.87, 0.01, 15.18], [-12.42, 3.03, 15.18], [-10.51, 6.06, 15.18], [-12.42, 6.07, 15.18], [-10.51, 8.02, 15.18], [-4.78, 4.11, 15.18], [-2.87, 1.97, 15.18], [-11.47, 0.01, 16.83], [-3.82, 3.03, 16.83], [-13.38, 6.06, 16.83], [-3.82, 6.07, 16.83], [-13.38, 8.02, 16.83], [-1.91, 4.11, 16.83], [-11.47, 1.97, 16.83], [-2.87, 0.01, 18.49], [-12.42, 3.03, 18.49], [-10.51, 6.06, 18.49], [-12.42, 6.07, 18.49], [-10.51, 8.02, 18.49], [-4.78, 4.11, 18.49], [-2.87, 1.97, 18.49], [-0.01, 0.03, 20.12], [-3.79, 3.06, 20.15], [-13.39, 6.05, 20.11], [-3.82, 6.02, 20.14], [-13.42, 8.04, 20.13], [-1.89, 4.08, 20.19], [-11.46, 1.99, 20.17], [-2.79, 0.08, 21.82], [-12.35, 3.06, 21.89], [-10.54, 6.05, 21.66], [-12.43, 6.05, 21.73], [-10.62, 8.04, 21.55], [-4.78, 4.04, 21.87], [-2.8, 2.06, 21.95], [-3.9, 8.53, 23.43], [-3.9, 3.03, 23.56], [-13.25, 6.11, 23.4], [-3.63, 5.95, 23.34], [-13.32, 8.06, 23.4], [-12.7, 4.3, 23.79], [-11.29, 1.9, 23.34], [-5.37, 0.28, 7.18], [-9.53, 3.44, 7.07], [-7.84, 6.02, 7.08], [-9.68, 5.73, 6.95], [-7.63, 7.83, 6.84], [-7.58, 4.18, 6.81], [-5.42, 2.14, 6.92], [-12.37, 8.57, 8.46], [-6.66, 3.05, 8.48], [-4.81, 6.09, 8.56], [-6.7, 6.1, 8.62], [-4.71, 8.07, 8.45], [-10.59, 4.14, 8.79], [-8.55, 2.0, 8.48], [-9.53, 8.55, 10.23], [-9.55, 2.96, 10.24], [-7.65, 6.05, 10.24], [-9.55, 6.18, 10.22], [-7.6, 8.07, 10.17], [-7.68, 4.1, 10.2], [-5.75, 1.94, 10.21], [-8.6, 0.01, 11.87], [-6.69, 3.03, 11.87], [-4.78, 6.06, 11.87], [-6.69, 6.07, 11.87], [-4.78, 8.02, 11.87], [-10.51, 4.11, 11.87], [-8.6, 1.97, 11.87], [-5.73, 0.01, 13.52], [-9.55, 3.03, 13.52], [-7.64, 6.06, 13.52], [-9.55, 6.07, 13.52], [-7.64, 8.02, 13.52], [-7.64, 4.11, 13.52], [-5.73, 1.97, 13.52], [-8.6, 0.01, 15.18], [-6.69, 3.03, 15.18], [-4.78, 6.06, 15.18], [-6.69, 6.07, 15.18], [-4.78, 8.02, 15.18], [-10.51, 4.11, 15.18], [-8.6, 1.97, 15.18], [-5.73, 0.01, 16.83], [-9.55, 3.03, 16.83], [-7.64, 6.06, 16.83], [-9.55, 6.07, 16.83], [-7.64, 8.02, 16.83], [-7.64, 4.11, 16.83], [-5.73, 1.97, 16.83], [-8.6, 0.01, 18.49], [-6.69, 3.03, 18.49], [-4.78, 6.06, 18.49], [-6.69, 6.07, 18.49], [-4.78, 8.02, 18.49], [-10.51, 4.11, 18.49], [-8.6, 1.97, 18.49], [-5.68, 0.06, 20.03], [-9.55, 3.05, 20.13], [-7.62, 6.05, 20.1], [-9.5, 6.05, 20.07], [-7.61, 8.06, 20.2], [-7.63, 4.09, 20.16], [-5.7, 2.01, 20.16], [-8.61, 0.11, 21.7], [-6.68, 3.04, 21.83], [-4.71, 6.0, 21.81], [-6.6, 6.05, 21.69], [-4.75, 7.99, 21.81], [-10.46, 4.12, 21.79], [-8.58, 2.06, 21.87], [-9.41, 8.3, 23.04], [-9.51, 3.17, 23.5], [-7.66, 6.12, 23.23], [-9.51, 6.29, 23.16], [-7.47, 7.98, 23.52], [-7.53, 4.24, 23.53], [-5.71, 1.69, 23.29], [-5.79, 7.47, 36.32], [-3.88, 3.43, 36.39], [-5.79, 2.27, 35.95], [-11.52, 0.45, 35.98], [-5.79, 4.83, 35.8], [-3.88, 6.36, 35.85], [-1.97, 0.41, 34.57], [-3.88, 2.17, 34.17], [-5.79, 6.63, 33.94], [-3.88, 4.82, 34.01], [-5.79, 3.5, 33.75], [-3.88, 8.38, 33.33], [-5.79, 1.52, 32.45], [-3.87, 6.36, 32.25], [-5.79, 5.06, 31.97], [-3.87, 3.22, 31.91], [-5.79, 7.67, 31.54], [-3.87, 0.84, 31.26], [-5.79, 3.32, 30.44], [-3.86, 5.08, 30.15], [-5.77, 0.94, 29.8], [-3.88, 7.68, 29.73], [-5.78, 6.39, 29.46], [-3.87, 2.69, 29.22], [-5.71, 4.38, 28.35], [-3.88, 0.67, 27.95], [-5.81, 7.97, 27.68], [-3.86, 6.11, 27.74], [-5.8, 2.02, 27.58], [-3.75, 3.83, 27.08], [-5.77, 6.3, 26.04], [-3.89, 7.91, 25.94], [-5.7, 3.62, 25.75], [-3.83, 1.86, 25.87], [-1.84, 0.79, 25.47], [-3.86, 5.31, 25.22], [-13.43, 7.47, 36.32], [-11.52, 3.43, 36.39], [-1.97, 2.27, 35.95], [-7.7, 0.45, 35.98], [-13.43, 4.83, 35.8], [-11.52, 6.36, 35.85], [-9.61, 0.41, 34.57], [-11.52, 2.17, 34.17], [-13.43, 6.63, 33.94], [-11.52, 4.82, 34.01], [-1.97, 3.5, 33.75], [-11.52, 8.38, 33.33], [-1.96, 1.52, 32.45], [-11.52, 6.36, 32.25], [-13.43, 5.06, 31.97], [-11.52, 3.22, 31.91], [-13.43, 7.67, 31.54], [-11.52, 0.84, 31.26], [-1.96, 3.32, 30.44], [-11.52, 5.08, 30.15], [-1.98, 0.96, 29.78], [-11.5, 7.67, 29.69], [-13.42, 6.41, 29.5], [-11.53, 2.66, 29.26], [-13.38, 4.42, 28.37], [-11.53, 0.68, 27.97], [-13.4, 7.98, 27.73], [-11.49, 6.06, 27.66], [-1.93, 2.09, 27.52], [-11.58, 3.66, 27.05], [-13.42, 6.25, 26.22], [-11.19, 7.99, 25.89], [-1.9, 3.38, 25.35], [-11.11, 1.86, 25.43], [-9.43, 0.23, 25.15], [-11.64, 5.26, 25.2], [-9.61, 7.47, 36.32], [-7.7, 3.43, 36.39], [-9.61, 2.27, 35.95], [-3.88, 0.45, 35.98], [-9.61, 4.83, 35.8], [-7.7, 6.36, 35.85], [-5.79, 0.41, 34.57], [-7.7, 2.17, 34.17], [-9.61, 6.63, 33.94], [-7.7, 4.82, 34.01], [-9.61, 3.5, 33.75], [-7.7, 8.38, 33.33], [-9.61, 1.52, 32.45], [-7.7, 6.36, 32.25], [-9.61, 5.06, 31.97], [-7.7, 3.22, 31.91], [-9.61, 7.67, 31.54], [-7.7, 0.84, 31.26], [-9.61, 3.32, 30.44], [-7.68, 5.06, 30.15], [-9.61, 0.93, 29.81], [-7.68, 7.67, 29.69], [-9.59, 6.36, 29.51], [-7.7, 2.59, 29.31], [-9.64, 4.38, 28.37], [-7.66, 0.65, 27.95], [-9.53, 7.86, 27.75], [-7.65, 6.07, 27.67], [-9.67, 2.03, 27.61], [-7.66, 3.71, 27.25], [-9.59, 6.21, 25.97], [-7.89, 7.92, 25.63], [-9.61, 3.85, 25.91], [-7.99, 1.9, 25.79], [-5.91, 1.21, 25.17], [-7.56, 5.09, 25.34]], "relaxed_positions_A": [[-11.1, 0.28, 7.18], [-3.8, 3.44, 7.07], [-13.57, 6.02, 7.08], [-3.95, 5.73, 6.95], [-13.36, 7.83, 6.84], [-13.31, 4.18, 6.81], [-11.15, 2.14, 6.92], [-6.64, 8.57, 8.46], [-12.4, 3.05, 8.48], [-10.54, 6.09, 8.56], [-12.43, 6.1, 8.62], [-10.44, 8.07, 8.45], [-4.85, 4.14, 8.79], [-2.82, 2.0, 8.48], [-15.27, 8.55, 10.23], [-3.82, 2.96, 10.24], [-13.38, 6.05, 10.24], [-3.82, 6.18, 10.22], [-13.33, 8.07, 10.17], [-1.95, 4.1, 10.2], [-11.49, 1.94, 10.21], [-2.87, 0.01, 11.87], [-12.42, 3.03, 11.87], [-10.51, 6.06, 11.87], [-12.42, 6.07, 11.87], [-10.51, 8.02, 11.87], [-4.78, 4.11, 11.87], [-2.87, 1.97, 11.87], [-11.47, 0.01, 13.52], [-3.82, 3.03, 13.52], [-13.38, 6.06, 13.52], [-3.82, 6.07, 13.52], [-13.38, 8.02, 13.52], [-1.91, 4.11, 13.52], [-11.47, 1.97, 13.52], [-2.87, 0.01, 15.18], [-12.42, 3.03, 15.18], [-10.51, 6.06, 15.18], [-12.42, 6.07, 15.18], [-10.51, 8.02, 15.18], [-4.78, 4.11, 15.18], [-2.87, 1.97, 15.18], [-11.47, 0.01, 16.83], [-3.82, 3.03, 16.83], [-13.38, 6.06, 16.83], [-3.82, 6.07, 16.83], [-13.38, 8.02, 16.83], [-1.91, 4.11, 16.83], [-11.47, 1.97, 16.83], [-2.87, 0.01, 18.49], [-12.42, 3.03, 18.49], [-10.51, 6.06, 18.49], [-12.42, 6.07, 18.49], [-10.51, 8.02, 18.49], [-4.78, 4.11, 18.49], [-2.87, 1.97, 18.49], [-0.02, 0.04, 20.14], [-3.8, 3.05, 20.17], [-13.4, 6.05, 20.11], [-3.83, 6.02, 20.13], [-13.42, 8.03, 20.12], [-1.9, 4.08, 20.18], [-11.47, 1.99, 20.15], [-2.79, 0.08, 21.84], [-12.35, 3.05, 21.9], [-10.54, 6.04, 21.65], [-12.43, 6.05, 21.72], [-10.63, 8.04, 21.54], [-4.77, 4.04, 21.87], [-2.82, 2.06, 21.94], [-3.91, 8.5, 23.46], [-3.91, 3.03, 23.57], [-13.24, 6.11, 23.41], [-3.63, 5.97, 23.33], [-13.33, 8.06, 23.39], [-12.74, 4.29, 23.76], [-11.29, 1.87, 23.32], [-5.37, 0.28, 7.18], [-9.53, 3.44, 7.07], [-7.84, 6.02, 7.08], [-9.68, 5.73, 6.95], [-7.63, 7.83, 6.84], [-7.58, 4.18, 6.81], [-5.42, 2.14, 6.92], [-12.37, 8.57, 8.46], [-6.66, 3.05, 8.48], [-4.81, 6.09, 8.56], [-6.7, 6.1, 8.62], [-4.71, 8.07, 8.45], [-10.59, 4.14, 8.79], [-8.55, 2.0, 8.48], [-9.53, 8.55, 10.23], [-9.55, 2.96, 10.24], [-7.65, 6.05, 10.24], [-9.55, 6.18, 10.22], [-7.6, 8.07, 10.17], [-7.68, 4.1, 10.2], [-5.75, 1.94, 10.21], [-8.6, 0.01, 11.87], [-6.69, 3.03, 11.87], [-4.78, 6.06, 11.87], [-6.69, 6.07, 11.87], [-4.78, 8.02, 11.87], [-10.51, 4.11, 11.87], [-8.6, 1.97, 11.87], [-5.73, 0.01, 13.52], [-9.55, 3.03, 13.52], [-7.64, 6.06, 13.52], [-9.55, 6.07, 13.52], [-7.64, 8.02, 13.52], [-7.64, 4.11, 13.52], [-5.73, 1.97, 13.52], [-8.6, 0.01, 15.18], [-6.69, 3.03, 15.18], [-4.78, 6.06, 15.18], [-6.69, 6.07, 15.18], [-4.78, 8.02, 15.18], [-10.51, 4.11, 15.18], [-8.6, 1.97, 15.18], [-5.73, 0.01, 16.83], [-9.55, 3.03, 16.83], [-7.64, 6.06, 16.83], [-9.55, 6.07, 16.83], [-7.64, 8.02, 16.83], [-7.64, 4.11, 16.83], [-5.73, 1.97, 16.83], [-8.6, 0.01, 18.49], [-6.69, 3.03, 18.49], [-4.78, 6.06, 18.49], [-6.69, 6.07, 18.49], [-4.78, 8.02, 18.49], [-10.51, 4.11, 18.49], [-8.6, 1.97, 18.49], [-5.68, 0.07, 20.05], [-9.55, 3.04, 20.14], [-7.62, 6.05, 20.11], [-9.5, 6.05, 20.06], [-7.61, 8.06, 20.2], [-7.63, 4.09, 20.15], [-5.7, 2.01, 20.15], [-8.62, 0.12, 21.7], [-6.68, 3.04, 21.84], [-4.71, 6.0, 21.81], [-6.59, 6.06, 21.68], [-4.75, 7.99, 21.8], [-10.47, 4.12, 21.78], [-8.58, 2.06, 21.87], [-9.42, 8.28, 23.05], [-9.52, 3.18, 23.51], [-7.64, 6.11, 23.23], [-9.48, 6.28, 23.11], [-7.48, 7.96, 23.53], [-7.53, 4.23, 23.52], [-5.69, 1.66, 23.28], [-5.78, 7.47, 36.35], [-3.87, 3.43, 36.42], [-5.78, 2.27, 35.98], [-11.52, 0.45, 36.0], [-5.78, 4.82, 35.83], [-3.87, 6.35, 35.87], [-1.96, 0.41, 34.6], [-3.87, 2.16, 34.2], [-5.78, 6.62, 33.97], [-3.87, 4.82, 34.04], [-5.78, 3.5, 33.78], [-3.87, 8.38, 33.36], [-5.78, 1.52, 32.48], [-3.87, 6.36, 32.28], [-5.78, 5.06, 32.0], [-3.87, 3.22, 31.94], [-5.78, 7.67, 31.57], [-3.87, 0.83, 31.29], [-5.78, 3.32, 30.47], [-3.86, 5.1, 30.2], [-5.75, 0.97, 29.83], [-3.87, 7.68, 29.77], [-5.77, 6.39, 29.47], [-3.87, 2.7, 29.23], [-5.71, 4.36, 28.36], [-3.88, 0.68, 27.96], [-5.82, 7.97, 27.69], [-3.85, 6.09, 27.75], [-5.83, 1.98, 27.55], [-3.74, 3.83, 27.09], [-5.73, 6.27, 26.09], [-3.87, 7.93, 25.98], [-5.69, 3.64, 25.76], [-3.82, 1.88, 25.88], [-1.84, 0.79, 25.44], [-3.83, 5.28, 25.22], [-13.43, 7.47, 36.35], [-11.51, 3.43, 36.42], [-1.96, 2.27, 35.98], [-7.69, 0.45, 36.0], [-13.42, 4.82, 35.83], [-11.51, 6.35, 35.87], [-9.6, 0.41, 34.6], [-11.51, 2.16, 34.2], [-13.42, 6.62, 33.97], [-11.51, 4.82, 34.04], [-1.96, 3.5, 33.78], [-11.51, 8.38, 33.36], [-1.96, 1.52, 32.48], [-11.51, 6.36, 32.28], [-13.42, 5.06, 32.0], [-11.51, 3.22, 31.94], [-13.42, 7.67, 31.57], [-11.51, 0.83, 31.29], [-1.96, 3.32, 30.47], [-11.5, 5.1, 30.2], [-1.97, 0.98, 29.81], [-11.49, 7.68, 29.73], [-13.41, 6.39, 29.54], [-11.53, 2.68, 29.28], [-13.37, 4.39, 28.4], [-11.52, 0.66, 28.01], [-13.4, 7.96, 27.8], [-11.5, 6.04, 27.69], [-1.92, 2.05, 27.52], [-11.58, 3.63, 27.06], [-13.42, 6.25, 26.24], [-11.19, 7.98, 25.91], [-1.88, 3.36, 25.34], [-11.05, 1.87, 25.38], [-9.42, 0.2, 25.16], [-11.65, 5.23, 25.21], [-9.6, 7.47, 36.35], [-7.69, 3.43, 36.42], [-9.6, 2.27, 35.98], [-3.87, 0.45, 36.0], [-9.6, 4.82, 35.83], [-7.69, 6.35, 35.87], [-5.78, 0.41, 34.6], [-7.69, 2.16, 34.2], [-9.6, 6.62, 33.97], [-7.69, 4.82, 34.04], [-9.6, 3.5, 33.78], [-7.69, 8.38, 33.36], [-9.6, 1.52, 32.48], [-7.69, 6.36, 32.28], [-9.6, 5.06, 32.0], [-7.69, 3.22, 31.94], [-9.6, 7.67, 31.57], [-7.69, 0.83, 31.29], [-9.6, 3.32, 30.47], [-7.66, 5.1, 30.19], [-9.6, 0.97, 29.84], [-7.67, 7.69, 29.71], [-9.58, 6.37, 29.52], [-7.69, 2.62, 29.32], [-9.64, 4.38, 28.4], [-7.67, 0.64, 27.98], [-9.53, 7.87, 27.75], [-7.65, 6.06, 27.66], [-9.68, 2.02, 27.59], [-7.66, 3.7, 27.25], [-9.61, 6.21, 25.98], [-8.04, 7.98, 25.6], [-9.59, 3.87, 25.92], [-7.99, 1.88, 25.81], [-5.91, 1.23, 25.17], [-7.54, 5.11, 25.36]], "largest_force_eV_per_A": 0.043}, "notes_on_the_results": {"warnings": ["The Fermi level has reached r²SCAN's own conduction band, whose carriers hold it back, so the barriers are less sure. The edges are read just behind the relaxed atoms."]}, "run_times": ["structure search with the learned potential PET-MAD and D3 (262 atoms): 1,142 s on 16 vCPUs (AMD EPYC).", "r²SCAN+rVV10 potentials and edges of a bulk crystal in our DFT code (7 atoms): 7 s on 16 vCPUs (AMD EPYC).", "HSE06 band edges of a bulk crystal in our DFT code (7 atoms): 10 s on 16 vCPUs (AMD EPYC).", "r²SCAN+rVV10 relaxation of a slab in our DFT code, 5 runs (108 to 262 atoms): 125 to 1,226 s each on 16 vCPUs (AMD EPYC).", "r²SCAN+rVV10 single point of a slab in our DFT code, 2 runs (262 atoms): 531 to 762 s each on 60 vCPUs (AMD EPYC).", "r²SCAN+rVV10 single point of a slab in our DFT code, 3 runs (108 to 154 atoms): 165 to 314 s each on 16 vCPUs (AMD EPYC)."]}